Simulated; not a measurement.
{"series": "Reactions of IrF6 in the gas: abstraction at Ir–F", "what_changes": "the other molecule", "about": "These values are gathered from the members' own records, and the series may have further members that aren't given here. A pair of members is compared in the methods that have both. The methods disagree on it if two put it in opposite orders, each by more than any stated margin, and it's otherwise too close to tell if one is within that margin. Signs are counted likewise. A percentage is null where the mean size is within the margin. Agreement between methods doesn't show that they're right.", "quantities": [{"quantity": "the reaction's enthalpy at 298 K, in kJ/mol", "methods_and_checks": ["Single points in def2-TZVPD in PySCF, on ωB97X-D3(BJ) structures (or in a few cases ωB97X-V's) that the learned potential OrbMol-v2 proposed, with harmonic thermal terms. Each is one reaction of free molecules in the gas, which was listed by rule, and the pair may react faster in another way. Against measurements on small molecules, ωB97M-V missed three of our five marks. Its reaction enthalpies are off by 7 kJ/mol on average (8%) in 27 cases with no transition metal, which passed, and by 20 (24%) in 14 with one, which missed. Its 16 rates of abstraction are off threefold on average, which passed. Its 12 other rates are off twentyfold, and their changes between like cases by 106%, which missed. The worst are its only two of transition metals: Ti(NMe2)4 with NH3 is ten million times too slow, for no known reason, and Fe(CO)4 with H2, which changes spin, 20,000 times too fast. Its 20 activation energies are off by 7 kJ/mol (42%), which missed. In that order CCSD(T), which lacks that Ti case, is off by 6%, 16%, elevenfold, eightfold and 21%. Four more cases have no calculated rate. Nearly all the rates are of silanes and germanes, and none is of Mo, W, Ru, Rh or Ir, nor of an exchange between centres, a silylation, an addition to an oxo or a transfer of O."], "members": [{"member": "IrF6 + CH3 → IrF5 + CH3F (IrF6 as a quartet) (IrF5 as a triplet)", "note": "Its own record has doubts.", "ωB97M-V": -161.7, "PW6B95-D3(BJ)": -147.5, "PBE0-D3(BJ)": -125.6, "r²SCAN-D4": -56.1}, {"member": "IrF6 + GeH3 → IrF5 + GeH3F (IrF6 as a quartet) (IrF5 as a triplet)", "note": "Its own record has doubts.", "ωB97M-V": -225.2, "PW6B95-D3(BJ)": -209.4, "PBE0-D3(BJ)": -186.8, "r²SCAN-D4": -132.2}, {"member": "IrF6 + H → IrF5 + HF (IrF6 as a quartet) (IrF5 as a triplet)", "note": "Its own record has doubts.", "ωB97M-V": -258.7, "PW6B95-D3(BJ)": -240.7, "PBE0-D3(BJ)": -221.4, "r²SCAN-D4": -166.2}, {"member": "IrF6 + SiCl3 → IrF5 + SiCl3F (IrF6 as a quartet) (IrF5 as a triplet)", "note": "Its own record has doubts.", "ωB97M-V": -345.1, "PW6B95-D3(BJ)": -313.4, "PBE0-D3(BJ)": -290.2, "r²SCAN-D4": -239.5}, {"member": "IrF6 + SiH3 → IrF5 + SiH3F (IrF6 as a quartet) (IrF5 as a triplet)", "note": "Its own record has doubts.", "ωB97M-V": -327.4, "PW6B95-D3(BJ)": -303.5, "PBE0-D3(BJ)": -276.1, "r²SCAN-D4": -222.4}], "agreement": {"margin": 4.0, "all methods": {"on_each_member's_sign": {"agree": 5, "disagree": 0}, "on_each_pair's_order": {"agree": 10, "disagree": 0}}, "PW6B95-D3(BJ) against ωB97M-V": {"on_each_member's_sign": {"agree": 5, "disagree": 0}, "on_each_pair's_order": {"agree": 10, "disagree": 0}, "mean_difference": 20.7, "mean_absolute_difference_as_percent_of_the_mean_size": 7.9, "mean_absolute_difference_in_changes_between_members_as_percent_of_their_mean_size": 9.2}, "PBE0-D3(BJ) against ωB97M-V": {"on_each_member's_sign": {"agree": 5, "disagree": 0}, "on_each_pair's_order": {"agree": 10, "disagree": 0}, "mean_difference": 43.6, "mean_absolute_difference_as_percent_of_the_mean_size": 16.5, "mean_absolute_difference_in_changes_between_members_as_percent_of_their_mean_size": 11.0}, "r²SCAN-D4 against ωB97M-V": {"on_each_member's_sign": {"agree": 5, "disagree": 0}, "on_each_pair's_order": {"agree": 10, "disagree": 0}, "mean_difference": 100.0, "mean_absolute_difference_as_percent_of_the_mean_size": 38.1, "mean_absolute_difference_in_changes_between_members_as_percent_of_their_mean_size": 8.3}}}]}